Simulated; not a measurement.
{"property": "segregation of a dopant, solute or vacancy to a planar fault", "host": "InP", "host_structure": "zinc-blende", "fault": "antiphase boundary on (1 1 0)", "guest": "Si on a site of In, at a charge of +1", "series": ["Guests on sites of In at the antiphase boundary on (1 1 0) in zinc-blende InP"], "definition": "A segregation energy is that of the cell with the guest at a site, less that with it at the reference, 7.3 Å from the fault's middle. A negative one means that the fault binds the guest. The two elements change places across the boundary, so that as built like atoms bond, as many of each. As the clean fault relaxed, its two sides moved 0.7 Å sideways from the ideal structure's. The cell has a uniform background of opposite charge, and no free carriers. The record is for this charge alone, which needn't be the stable one.", "method": "r²SCAN, with plane waves and PAW, in a fixed periodic cell of 192 sites, in which the faults lie 17 Å apart and the guest 11.8 Å from its images. The learned potential PET-MAD, which knows no charge, relaxed 16 starts, with the guest or its neighbours pushed off each site. r²SCAN relaxed every atom, from each ideal site, shaken and without symmetry. The plane waves faded out smoothly about a cutoff of 360 eV, with Gaussian smearing of 0.01 eV, and energies are taken to zero width. The k-mesh was 2×2×1, shifted off Γ. The DFT code's search for lower electronic states ran on each final structure, and included magnetic ones. HSE06 and PBEsol repeated the main sites as single points on r²SCAN's structures, at 300 and 300 eV. The structures were scaled by 0.995 for PBEsol, which brings the pure host to that functional's own volume. There is no spin–orbit coupling, and no vibration or temperature. Neighbours are listed out to 3.12 Å, or to 1.22 times the nearest one's distance if that is more.", "known_errors": "No segregation energy has been checked against a measurement. Wider or longer cells moved ten guests' energies by 0.003 eV (3%) on average, and at most by 0.019. A search with about three times the starts, and harder shakes, changed one of 32 cases drawn at random by over 0.01 eV: an interstitial H, by 0.08. None of those guests had a lone pair.", "doubts": ["Some of these results are doubtful; see the notes after them."], "segregation_energy_on_the_site_nearest_the_fault's_middle_eV": {"r2SCAN": -0.143, "HSE06": -0.17, "PBEsol": -0.076}, "agreement": "The methods agree on the sign. They span 0.094, or 72% of their mean size.", "sites": [{"height_ang": -1.02, "segregation_energy_eV": {"r2SCAN": -0.143, "HSE06": -0.17, "PBEsol": -0.076}, "r2SCAN": {"without_the_guest": {"neighbours_ang": "1 P at 2.552, 2 P at 2.594, 1 In at 2.752", "bader_charge_e": 0.67}, "neighbours_ang": "1 P at 2.294, 2 P at 2.354, 1 In at 2.675", "move_off_the_site_ang": 0.05, "bader_charge_e": 1.2, "gap_on_a_mesh_that_misses_the_band_edges_eV": 1.16}}, {"height_ang": -3.08, "segregation_energy_eV": {"r2SCAN": 0.171, "HSE06": 0.179, "PBEsol": 0.159}, "r2SCAN": {"without_the_guest": {"neighbours_ang": "2 P at 2.554, 1 P at 2.573, 1 P at 2.616", "bader_charge_e": 0.97}, "neighbours_ang": "2 P at 2.305, 1 P at 2.314, 1 P at 2.388", "move_off_the_site_ang": 0.03, "bader_charge_e": 1.78, "gap_on_a_mesh_that_misses_the_band_edges_eV": 1.22}}, {"height_ang": -5.27, "segregation_energy_eV": {"r2SCAN": -0.112}, "r2SCAN": {"without_the_guest": {"neighbours_ang": "1 P at 2.545, 1 P at 2.551, 2 P at 2.558", "bader_charge_e": 0.97}, "neighbours_ang": "1 P at 2.290, 1 P at 2.303, 2 P at 2.317", "move_off_the_site_ang": 0.02, "bader_charge_e": 1.92, "gap_on_a_mesh_that_misses_the_band_edges_eV": 1.36}}, {"height_ang": -7.27, "role": "the reference", "stands_at_eV": 0.0, "r2SCAN": {"without_the_guest": {"neighbours_ang": "3 P at 2.559, 1 P at 2.564", "bader_charge_e": 0.97}, "neighbours_ang": "1 P at 2.304, 3 P at 2.314", "move_off_the_site_ang": 0.03, "bader_charge_e": 1.9, "gap_on_a_mesh_that_misses_the_band_edges_eV": 1.4}}], "clean_fault_r2SCAN": {"energy_mJ_per_m2": 469, "expansion_along_the_normal_ang": 0.007, "volume_for_each_site_ang3": 25.77}, "perfect_crystal_r2SCAN": {"space_group": "F-43m (216)", "unstrained_cell_to_which_the_indices_refer": {"a_ang": 5.907, "b_ang": 5.907, "c_ang": 5.907, "alpha": 90.0, "beta": 90.0, "gamma": 90.0}, "bulk_modulus_at_fixed_shape_and_sites_GPa": 68, "unstrained_gap_eV": 1.03}, "structures_r2SCAN": {"about": "The atoms are those nearest the guest, in Å from it, with z along the fault's normal.", "cell_ang": [[0.0, 11.814, 0.0], [-12.53, 0.0, 0.0], [0.0, 0.0, 33.429]], "at_a_height_of_-1.02_ang": ["Si 0.000 0.000 0.000", "P 0.000 -1.223 -1.941", "P -1.928 1.351 0.029", "P 1.928 1.351 0.029", "In 0.000 -1.796 1.983", "P 2.033 2.387 2.002", "P -2.033 2.387 2.002", "In 2.096 -2.802 -1.993", "In -2.096 -2.802 -1.993", "In -4.172 -0.098 0.025", "In 4.173 -0.098 0.025", "In 0.000 0.127 -4.180", "In 2.049 3.026 -2.058", "In -2.049 3.026 -2.058", "P 0.000 -0.568 4.203", "P 2.058 -3.387 2.010", "P -2.058 -3.387 2.010", "In 0.000 4.000 2.054", "In -2.095 0.885 4.146", "In 2.095 0.885 4.146"], "at_the_reference": ["Si 0.000 0.000 0.000", "P 0.000 -1.338 -1.876", "P 0.000 -1.323 1.896", "P -1.897 1.327 -0.047", "P 1.898 1.326 -0.048", "In 2.083 -2.903 1.973", "In -2.083 -2.904 1.974", "In 2.040 2.908 2.026", "In -2.040 2.909 2.027", "In 0.000 0.033 -4.100", "In -2.042 2.909 -2.136", "In 2.042 2.908 -2.135", "In -2.088 -2.912 -2.090", "In 2.089 -2.912 -2.090", "In -4.157 -0.032 0.031", "In 4.158 -0.032 0.031", "In 0.000 0.039 4.173"]}, "notes_on_the_results": {"doubts": ["The two farthest sites differ by 0.112 eV, or 65% of the largest energy near the fault, so the reference is that uncertain."]}, "run_times": ["r²SCAN relaxation of the perfect crystal, in the DFT code (2 atoms): 7 s on 8 vCPUs (AMD EPYC).", "a search of a boundary's structures on the learned potential PET-MAD (32 atoms): 33 s on 16 vCPUs (Intel Xeon).", "r²SCAN relaxation of a fault, with single points of it and of the perfect crystal, in the DFT code (32 atoms): 157 s on 16 vCPUs (AMD EPYC).", "a search of a guest's sites and forms on the learned potential PET-MAD (192 atoms): 87 s on 16 vCPUs (AMD EPYC).", "r²SCAN runs of the wide cell without a guest, in the DFT code, 2 runs (192 atoms): 42 to 101 s each on 16 vCPUs (AMD EPYC, Intel Xeon).", "r²SCAN relaxation and single point of a guest at one site, in the DFT code, 4 runs (192 atoms): 320 to 445 s each on 16 vCPUs (AMD EPYC, Intel Xeon).", "HSE06 single points on r²SCAN's structures, in the DFT code (192 atoms): 2,266 s on 32 vCPUs (AMD EPYC 9755).", "PBEsol search for the perfect crystal's volume, in the DFT code (2 atoms): 4 s on 8 vCPUs (AMD EPYC).", "PBEsol single points on r²SCAN's structures, in the DFT code, 3 runs (192 atoms): 138 to 779 s each on 16 vCPUs (Intel Xeon, Intel Xeon Platinum 8488C)."]}